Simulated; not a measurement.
{"series": "Adsorption of RuO4 on wurtzite ZnO(10-10)", "what_changes": "how the surface is ended", "about": "These values are gathered from the members' own records, and the series may have further members that aren't given here. A pair of members is compared in the methods that have both. The methods disagree on it if two put it in opposite orders, each by more than any stated margin, and it's otherwise too close to tell if one is within that margin. Signs are counted likewise. A percentage is null where the mean size is within the margin. Agreement between methods doesn't show that they're right.", "quantities": [{"quantity": "adsorption energy, in eV", "methods_and_checks": ["Plane-wave PAW DFT, with one adsorbate in a periodic slab's cell. A learned potential proposed the poses, r²SCAN+rVV10 relaxed the best, and the other functionals took its lowest structure, which they relaxed again on metals and left as it was elsewhere, so another form may be lower in them. Each value is for the lowest structure found in which the adsorbate stays whole, counted from the clean slab and the free adsorbate, and is negative for binding. A member that reacted in every start, or in effect in its lowest structure, is missing. Reactions weren't searched for and no barrier was calculated, so a member with no remark on a lower product may be only metastable too. Members can also differ in their cell, as each one's coverage shows, and unlike surfaces in their slab's thickness and in how fully they're ended."], "members": [{"member": "bare wurtzite ZnO(10-10)", "note": "0.7 per nm²; O bonded to the surface's Zn at 2.04 Å; its class is unchecked against measurements; its own record has a doubt", "r²SCAN+rVV10": -1.3, "rev-vdW-DF2": -0.99, "RPBE-D3": -1.16, "HSE06-D3": -0.82}, {"member": "fluorinated wurtzite ZnO(10-10), with 11.9 F per nm²", "note": "0.7 per nm²; O bonded to the surface's Zn at 2.13 Å; counted from a metastable form of the clean slab; its class is unchecked against measurements", "r²SCAN+rVV10": -0.73, "rev-vdW-DF2": -0.22, "RPBE-D3": -0.29, "HSE06-D3": -0.32, "ωB97M-V": -0.39}, {"member": "hydroxylated wurtzite ZnO(10-10), with 3.0 terminal OH, 3.0 bridging OH and 3.0 H₂O per nm²", "note": "0.7 per nm²; no bond to the surface; its class is unchecked against measurements", "r²SCAN+rVV10": -0.63, "rev-vdW-DF2": -0.41, "RPBE-D3": -0.59, "HSE06-D3": -0.55, "ωB97M-V": -0.51}], "agreement": {"margin": 0.05, "all methods": {"on_each_member's_sign": {"agree": 3, "disagree": 0}, "on_each_pair's_order": {"agree": 2, "disagree": 1}}, "rev-vdW-DF2 against r²SCAN+rVV10": {"on_each_member's_sign": {"agree": 3, "disagree": 0}, "on_each_pair's_order": {"agree": 2, "disagree": 1}, "mean_difference": 0.347, "mean_absolute_difference_as_percent_of_the_mean_size": 39.1, "mean_absolute_difference_in_changes_between_members_as_percent_of_their_mean_size": 43.3}, "RPBE-D3 against r²SCAN+rVV10": {"on_each_member's_sign": {"agree": 3, "disagree": 0}, "on_each_pair's_order": {"agree": 2, "disagree": 1}, "mean_difference": 0.207, "mean_absolute_difference_as_percent_of_the_mean_size": 23.3, "mean_absolute_difference_in_changes_between_members_as_percent_of_their_mean_size": 59.7}, "HSE06-D3 against r²SCAN+rVV10": {"on_each_member's_sign": {"agree": 3, "disagree": 0}, "on_each_pair's_order": {"agree": 2, "disagree": 1}, "mean_difference": 0.323, "mean_absolute_difference_as_percent_of_the_mean_size": 36.5, "mean_absolute_difference_in_changes_between_members_as_percent_of_their_mean_size": 59.7}, "ωB97M-V against r²SCAN+rVV10": {"on_each_member's_sign": {"agree": 2, "disagree": 0}, "on_each_pair's_order": {"agree": 0, "disagree": 1}, "mean_difference": 0.23, "mean_absolute_difference_as_percent_of_the_mean_size": 33.8, "mean_absolute_difference_in_changes_between_members_as_percent_of_their_mean_size": 220.0}}}]}